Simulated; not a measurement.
{"capacitor": "A film of polar (Pca2₁) Hf₀.₅Zr₀.₅O₂ (111), 6 cation planes thick, at the polar bulk's lattice, between Ru(0001) electrodes, polarised upwards, with one added H atom just above cation plane 5 (by its place in the cubic fluorite)", "model": "It's a periodic stack at 0 K, which starts as one domain with abrupt, coherent interfaces, though the search may move their outermost anions. One slab of the electrode joins the film's top to the next image's bottom, which shorts the capacitor. The cell's area is 45.3 Å², each plane has 4 of the film's cations, and the electrodes are strained onto it. The alloy is one ordered arrangement, with the same composition in every layer, so its gap can differ from a random alloy's. Unless a change is named, the film starts stoichiometric, with each face ending in a whole plane of O, one for each outermost cation. Its polar axis is at about 55° to its normal. Polarisation is counted from the cubic fluorite's, with every O kept between its two planes of cations.", "method": "Plane-wave PAW DFT in VASP 6.6.1 at 520 eV, with 4 irreducible k-points, Gaussian smearing of 0.15 eV and no spin. For each face the learned potential PET-MAD proposed structures, from a basin-hopping search of the registry and the outermost atoms' places, at one orientation of the electrode. Where it found several low ones, they were ranked by three DFT steps each, in a film of 4 cation planes whose middle was held as in the bulk. The whole stack's atoms and its third cell vector were then relaxed in r²SCAN+rVV10, with PET-MAD proposing the steps. Every other method is a single point on that structure. In that relaxed stack PET-MAD tried 24 places for the atom. After three DFT steps its best starts had 0.00 eV and 0.16 eV over the one that was relaxed in r²SCAN+rVV10, as a neutral cell. The defect repeats every 45 Å² (2.2×10¹⁴ cm⁻²), with its nearest image 7.1 Å away. A defect can trade electrons with the electrodes, and a charged one is then a sheet of charge, which can cost more than a dilute one would. The H comes from H₂ at 0 K, with no zero-point energy or correction of the molecule's binding. Where atoms took each other's sites, the defect is given where it ended. The bands' shifts are those of the electrostatic potential at the cations. A barrier is the distance from the Fermi level to the film's band edge, extrapolated to its outermost cations along the straight line of the electrostatic potential at its middle's atoms, whose slope is the field. In a polar (001) fluorite that line is fitted with a tail from each face, which falls to 31% a plane, so its field is the one that the middle would have without the faces' distortions. r²SCAN+rVV10's edges are those of a crystal that repeats the film's middle, on a Γ-centred mesh and without spin–orbit coupling. A layer's offset is null where it lacks a fifth or more of the bulk's anions.", "known_errors": "These energies have no measured values to be checked against. Faces of nearly the same energy can have very different barriers, and the search can miss a lower one. Between HfO₂, Hf₀.₅Zr₀.₅O₂ and ZrO₂ on one electrode, beyond the usual shift between those films, 30% of the barriers differed by over 0.25 eV (14% of their mean), and the worst by 2.5 eV, which can reverse the change on switching. So such a difference may come from the face that was found, and not from the film or electrode.", "numerical_checks": "The relaxation took 4 DFT points, and left a largest force of 0.021 eV/Å. A single point with spin ended with no moment over 0.05 µB.", "the_film's_bulk": {"lattice": "stress-free", "atoms_in_its_cell": 12, "that_cell's_r²SCAN+rVV10_edges_A": [5.245, 5.035, 5.057], "angles_deg": [90.0, 90.0, 90.0], "gaps_eV": {"r²SCAN+rVV10": 4.59, "PBEsol": 4.03, "LDA": 3.97, "RPBE": 4.14, "TASK": 5.33, "HSE06": 5.75}, "the_polar_phase's_r²SCAN+rVV10_polarisation_across_the_film_uC_per_cm2": 31.9, "its_PBEsol_optical_permittivity": 5.31}, "the_electrodes": {"crystal": "hcp Ru", "face": "Ru(0001)", "r²SCAN+rVV10_bulk_a_b_c_A": [2.699, 2.699, 4.255], "principal_strains_to_fit_the_film_percent": [2.6, -0.1], "atomic_planes": 6, "atoms_in_its_first_plane": {"Ru": 7}}, "energy_to_make_it_eV": {"r²SCAN+rVV10": 0.53, "PBEsol": 0.36, "LDA": 0.19, "RPBE": 0.81, "the_methods_agree_in_sign": "yes", "PBEsol_on_a_finer_k-mesh": 0.37}, "without_the_defect": {"outcome": "It stays polar, with 109% of the bulk's polarisation across its middle.", "r²SCAN+rVV10_barriers_at_the_bottom_and_top_eV": {"for_electrons": [1.82, 2.02], "for_holes": [2.77, 2.56]}, "r²SCAN+rVV10_upward_field_MV_per_cm": 1.4}, "r²SCAN+rVV10_surroundings": {"the_moved_or_added_atom": {"height_above_the_bottom_cation_plane_A": 13.07, "its_nearest_atoms_A": "O 0.97; O 2.08; O 2.13; O 2.32; O 2.44; O 2.46; Hf 2.49; Hf 2.59", "Bader_charge_e": 0.6}, "electrons_that_the_electrode's_own_atoms_gain_at_the_bottom_and_top_by_Bader": [0.04, 0.28], "cation_planes_from_the_bottom": {"height_A": [0.0, 2.97, 5.91, 8.86, 11.81, 14.84], "cations'_offset_above_their_layer's_anions_A": [0.15, 0.18, 0.17, 0.17, 0.17, 0.35], "that_offset_in_the_bulk_A": [0.17, 0.17, 0.17, 0.17, 0.17, 0.17], "states_at_the_Fermi_level_per_eV_and_cation": [0.092, 0.0054, 0.00028, 0.00031, 0.0067, 0.14], "cations'_mean_Bader_charge_e": [2.57, 2.67, 2.67, 2.67, 2.67, 2.46], "that_offset_without_the_defect_A": [0.16, 0.19, 0.18, 0.18, 0.18, 0.23], "the_defect's_shift_of_the_bands_against_the_Fermi_level_eV": [-0.03, -0.08, -0.15, -0.21, -0.29, -0.12]}}, "r²SCAN+rVV10_structure": {"formula": "O48Hf12Zr12Ru42H1", "cell_A": [[-3.486, 6.227, 0.0], [-7.27, 0.0, 0.0], [1.668, 1.511, 30.833]], "only_these_atoms_are_printed": "those within 4.5 Å of the defect", "atoms_x_y_z_A": "Zr -4.88 3.32 8.92; O -3.13 2.12 9.44; O -6.68 3.16 9.84; O -0.35 0.58 10.58; O -4.23 3.91 10.85; O -3.03 0.08 10.97; O -8.80 3.36 11.16; Hf -3.18 2.11 11.54; O -5.15 1.34 11.59; Zr -7.02 2.21 11.77; Zr -8.35 5.41 11.91; Hf -4.83 5.51 12.01; O -6.52 4.22 12.46; O -1.54 1.36 12.70; O -10.16 5.41 12.80; H -4.87 3.11 13.07; O -3.98 2.85 13.35; O -7.64 6.09 13.81; O -6.57 2.16 13.92; O -5.00 5.51 14.19; O -8.63 3.58 14.30; Hf -6.77 4.33 14.71; Zr -1.07 1.34 14.83; Zr -3.19 4.32 14.87; Hf -4.91 1.35 14.96; O -2.97 1.84 15.42; O -6.55 0.12 15.44; O -5.04 3.40 15.50; Ru -5.21 3.33 17.54"}, "run_times": ["r²SCAN+rVV10 relaxation of the film's bulk crystal in VASP (12 atoms): 830 s on 32 vCPUs (AMD EPYC).", "r²SCAN+rVV10, PBEsol, LDA, RPBE, TASK band edges of the film's bulk crystal in VASP (12 atoms): 117 s on 32 vCPUs (AMD EPYC).", "HSE06 band edges of the film's bulk crystal in VASP (12 atoms): 3,415 s on 32 vCPUs (AMD EPYC).", "r²SCAN+rVV10 Berry phases and PBEsol optical permittivity of the film's bulk crystal in VASP (12 atoms): 938 s on 32 vCPUs (AMD EPYC).", "r²SCAN+rVV10 relaxation of an electrode's bulk crystal in VASP (2 atoms): 217 s on 16 vCPUs (AMD EPYC).", "r²SCAN+rVV10 relaxation and single points of a molecule in VASP (2 atoms): 117 s on 16 vCPUs (AMD EPYC).", "search for an interface's structure with the learned potential PET-MAD, 2 runs (78 atoms): 348 to 415 s each on 32 vCPUs (AMD EPYC).", "first relaxation of a capacitor with the learned potential PET-MAD, 5 runs (90 to 114 atoms): 17 to 27 s each on 8 vCPUs (AMD EPYC, Intel Xeon).", "r²SCAN+rVV10 relaxation of a capacitor in VASP, with steps from PET-MAD, 7 runs (90 to 115 atoms): 1,007 to 4,052 s each on 32 vCPUs (AMD EPYC, Intel Xeon).", "search for a defect's site with the learned potential PET-MAD (114 atoms): 91 s on 32 vCPUs (Intel Xeon).", "r²SCAN+rVV10 single point of a capacitor in VASP, with Bader charges by critic2, 2 runs (114 to 115 atoms): 701 to 975 s each on 32 vCPUs (AMD EPYC, Intel Xeon).", "PBEsol, LDA, RPBE single points of a capacitor in VASP, 2 runs (114 to 115 atoms): 680 to 815 s each on 32 vCPUs (AMD EPYC).", "PBEsol single point of a capacitor in VASP, 2 runs (114 to 115 atoms): 845 to 1,480 s each on 32 vCPUs (AMD EPYC).", "r²SCAN+rVV10 single point of a capacitor with spin in VASP, 2 runs (114 to 115 atoms): 1,820 to 2,666 s each on 32 vCPUs (Intel Xeon).", "TASK single point of a capacitor in VASP (114 atoms): 727 s on 32 vCPUs (Intel Xeon).", "r²SCAN+rVV10 band edges and Berry phase of a crystal that repeats the film's middle in VASP (12 atoms): 73 s on 32 vCPUs (AMD EPYC)."]}